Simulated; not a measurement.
{"formula": "Na2Ag3Zn", "space_group": "R-3m", "property": "plasma frequency and Fermi velocity", "method": {"name": "r²SCAN", "program": "The DFT code and BoltzTraP2 26.3.1", "known_error": "In our tests on 28 metals, its plasma frequencies missed the measured ones by 13% in the median and were mostly too high, most of all in the magnets Fe and FeSn, at 1.7 and 2.6 times the measured."}, "notes": ["BoltzTraP2 interpolated the bands from 489 irreducible k-points. The sums over the Fermi surface are at 300 K, without spin–orbit coupling. The plasma frequency is Drude's, unscreened. All electrons are taken to have one mean free path λ, which isn't calculated. Correlations that make electrons heavier are left out."], "caution": "The crystal's structure or ground state is in some doubt; see the notes after the results.", "values": {"plasma_frequency_eV": 4.77, "rms_fermi_velocity_1e5_m_per_s": 8.14, "resistivity_times_mean_free_path_1e-16_ohm_m2": 18.6, "lowest_plasma_frequency_eV": 4.59, "highest_plasma_frequency_eV": 5.11, "resistivity_times_mean_free_path_along_best_axis_1e-16_ohm_m2": 16.2, "resistivity_times_mean_free_path_along_worst_axis_1e-16_ohm_m2": 20.2}, "structure": {"cell": {"a": 5.65, "c": 12.949}, "sites": [["Na", "6c", 0, 0, 0.3758], ["Ag", "9d", 0.5, 0, 0.5], ["Zn", "3a", 0, 0, 0]], "relaxed_in": "r²SCAN", "starting_structure": "a guess, made by putting other elements into another crystal's structure, and relaxing or resizing it with learned potentials"}, "ground_state": {"method": "r²SCAN", "program": "dft", "energy_above_hull_meV_per_atom": 0, "magnetic_order": "none"}, "notes_on_the_results": {"notes": ["The plasma frequency is 4.59 eV in the ab plane and 5.11 along c, with a root mean square of 4.77. On their own k-mesh, these sums have 0.26 states per eV and atom at the Fermi level.", "The resistivity times λ is 20.2 × 10⁻¹⁶ Ω m² in the ab plane and 16.2 along c, with a harmonic mean of 18.6.", "The remaining notes are on the crystal's structure and ground state.", "Learned potentials relaxed some other structures of this formula and put them higher, and DFT didn't calculate them, so one may still be lower."]}, "run_times": {"this_property": ["r²SCAN single point with band energies, 2 runs (6 atoms, 432 k-points): 13 s (bands at 77 k-points) and 20 s (bands at 189 k-points) on 4 vCPUs (Intel Xeon).", "r²SCAN single point with band energies, 3 runs (6 atoms, 432 k-points): from 8 s (bands at 320 k-points) to 11 s (bands at 489 k-points) on 16 vCPUs (Intel Xeon), summing to 29 s.", "BoltzTraP2, band interpolation and Boltzmann transport, 3 runs (6 atoms): from 9 s (4 bands, 77 irreducible k-points) to 10 s (5 bands, 489 irreducible k-points) on 4 vCPUs (Intel Xeon), summing to 29 s.", "Together these used 12 vCPU-minutes."]}}